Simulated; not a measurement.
{"formula": "YMo6Se4S4", "space_group": "P1", "property": "plasma frequency and Fermi velocity", "method": {"name": "r²SCAN", "program": "The DFT code and BoltzTraP2 26.3.1", "known_error": "In our tests on 28 metals, its plasma frequencies missed the measured ones by 13% in the median and were mostly too high, most of all in the magnets Fe and FeSn, at 1.7 and 2.6 times the measured."}, "notes": ["BoltzTraP2 interpolated the bands from 982 irreducible k-points. The sums over the Fermi surface are at 300 K, without spin–orbit coupling. The plasma frequency is Drude's, unscreened. All electrons are taken to have one mean free path λ, which isn't calculated. Correlations that make electrons heavier are left out."], "caution": "The crystal's structure or ground state is in some doubt; see the notes after the results.", "values": {"plasma_frequency_eV": 1.16, "rms_fermi_velocity_1e5_m_per_s": 1.38, "resistivity_times_mean_free_path_1e-16_ohm_m2": 53.7, "lowest_plasma_frequency_eV": 0.8, "highest_plasma_frequency_eV": 1.56, "resistivity_times_mean_free_path_along_best_axis_1e-16_ohm_m2": 29.6, "resistivity_times_mean_free_path_along_worst_axis_1e-16_ohm_m2": 105}, "structure": {"cell": {"a": 6.652, "b": 6.641, "c": 6.747, "alpha": 94.24, "beta": 90.98, "gamma": 88.46}, "sites": [["Y", "1a", 0, 0, 0], ["Mo", "1a", 0.2031, 0.6204, 0.3751], ["Mo", "1a", 0.3878, 0.4916, 0.6923], ["Mo", "1a", 0.4123, 0.2714, 0.3449], ["Mo", "1a", 0.5227, 0.8067, 0.5198], ["Mo", "1a", 0.5457, 0.5866, 0.1693], ["Mo", "1a", 0.7389, 0.4555, 0.4856], ["Se", "1a", 0.2105, 0.4021, 0.0403], ["Se", "1a", 0.6092, 0.1714, 0.6764], ["Se", "1a", 0.724, 0.6739, 0.8187], ["Se", "1a", 0.8433, 0.7896, 0.3175], ["S", "1a", 0.1035, 0.3168, 0.5373], ["S", "1a", 0.2087, 0.8172, 0.6944], ["S", "1a", 0.3449, 0.9029, 0.2042], ["S", "1a", 0.7255, 0.2656, 0.1667]], "relaxed_in": "r²SCAN", "starting_structure": "a guess, made by putting other elements into another crystal's structure, and relaxing or resizing it with learned potentials"}, "ground_state": {"method": "r²SCAN", "program": "dft", "energy_above_hull_meV_per_atom": 0, "magnetic_order": "none"}, "notes_on_the_results": {"notes": ["The plasma frequency is 1.56 eV at 4° from [1−1−1], 0.96 at 12° from [110] and 0.80 at 20° from [01−1], with a root mean square of 1.16. On their own k-mesh, these sums have 0.53 states per eV and atom at the Fermi level.", "The resistivity times λ is 29.6 × 10⁻¹⁶ Ω m² at 2° from [1−1−1], 79.3 at 2° from [110] and 105 at 18° from [1−11], with a harmonic mean of 53.7.", "The remaining notes are on the crystal's structure and ground state.", "The crystal's relaxation moved far from the starting structure.", "The ground state's Fermi level lies about 0.2 eV below a gap of about 1.1 eV, with 1 hole between them for every 15 atoms."]}, "run_times": {"this_property": ["r²SCAN single point with band energies, 5 runs (15 atoms, 144 k-points): from 30 s (bands at 320 k-points) to 78 s (bands at 982 k-points) on 16 vCPUs, summing to 4.1 min.", "BoltzTraP2, band interpolation and Boltzmann transport, 3 runs (15 atoms, 4 bands): from 3 s (126 irreducible k-points) to 6 s (982 irreducible k-points) on 4 vCPUs (AMD EPYC), summing to 13 s.", "Together these used 66 vCPU-minutes."]}}